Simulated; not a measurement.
{"formula": "V3P2", "space_group": "P4/m", "property": "orbital make-up of the electronic states", "method": {"name": "r²SCAN, with Löwdin's projections of the states", "program": "our DFT code", "known_error": "In our tests on 61 crystals, our DFT code and VASP agreed within 0.05 eV on a centre and 1 point on a share nine times in ten, but another choice of orbitals often changes a share by 10 to 60% of itself, and typically moves a centre by 0.1 eV, or by 0.3 for an early metal's d and 0.7 for a metal's p."}, "notes": ["Our DFT code projects the states on free atoms' orbitals, made orthogonal by Löwdin's method, and our own script averages over energy, so counts and shares are approximate.", "A shell's centre is the mean energy of the middle 80% of its filled states, over all its element's atoms, and its marks are the means around their 10% and 90% points. Its count includes its share of the bonds, so a formally empty shell has one too.", "Energies are from the Fermi level, and states are counted down to −17 eV. A shell may have gaps between its marks, so its centre is a mean and needn't be a level. Weight in a distant band can pull a mark far out, and the centre too.", "Densities of states are of both spins, and are converged to about 5%, except beside narrow peaks and in dips. Those at the Fermi level are averaged over about 0.1 eV, so beside a steep edge they take in its tail.", "The rest of the states lies in shells that aren't named, such as most elements' outer s, or in no orbital, as between the atoms. Most metals' empty p shells aren't projected on, so their neighbours' counts and shares take in part of that weight.", "The remaining notes are on the crystal's structure and ground state.", "r²SCAN can give a metal moments that are too large, or that the real one lacks, and can choose the wrong order."], "caution": "The crystal's structure or ground state is in some doubt; see the notes after the results.", "values": {"filled_shells": {"V 3d": {"electrons_per_atom": 4.1, "centre_eV": -2.17, "lower_mark_eV": -5.6, "upper_mark_eV": -0.4}, "P 3p": {"electrons_per_atom": 3.7, "centre_eV": -4.53, "lower_mark_eV": -6.5, "upper_mark_eV": -2.6}}, "states_at_the_fermi_level_per_eV_per_atom": 0.43, "mean_states_per_eV_per_atom_in_ranges_from_the_fermi_level": {"−1.5 to 0 eV": 0.73, "−0.3 to 0 eV": 0.54, "0 to 0.3 eV": 0.5, "0 to 1.5 eV": 0.77}, "shares_at_the_fermi_level_percent": {"V 3d": 90, "P 3p": 5, "the rest": 5}, "states_at_the_fermi_level_per_eV_per_atom_of_its_element": {"V 3d": 0.64, "P 3p": 0.057}}, "structure": {"cell": {"a": 9.099, "c": 3.174}, "sites": [["V", "1a", 0, 0, 0], ["V", "1d", 0.5, 0.5, 0.5], ["V", "2e", 0, 0.5, 0], ["V", "4j", 0.3129, 0.3675, 0], ["V", "4k", 0.1043, 0.784, 0.5], ["P", "4j", 0.0868, 0.2523, 0], ["P", "4k", 0.219, 0.5444, 0.5]], "relaxed_in": "r²SCAN", "starting_structure": "a guess, made by putting other elements into another crystal's structure, and relaxing or resizing it with learned potentials"}, "ground_state": {"method": "r²SCAN", "program": "our DFT code", "energy_above_hull_meV_per_atom": 0, "magnetic_order": "ferrimagnetic", "kind_of_order_is_decided_in_this_method": false}, "notes_on_the_results": {"notes": ["Within 1.5 eV of the Fermi level the density of states, per eV and atom and averaged over about 0.1 eV, is highest (1.17) at the upper end of that range. Within 1.5 eV of the Fermi level it is lowest (0.43) at the Fermi level.", "The remaining notes are on the crystal's structure and ground state.", "The magnetic order is undecided, since the lowest states are too close to rank with confidence."]}, "run_times": {"this_property": ["Our DFT code, r²SCAN single point with density of states (20 atoms, 176 k-points, 1,344-point k-mesh for the density of states, spin-polarised): 96 s on 16 vCPUs (AMD EPYC)."]}}